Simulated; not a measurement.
{"series": "Reactions of WH2Cl4 in the gas: exchange at W–Cl", "what_changes": "the other molecule", "about": "These values are gathered from the members' own records, and the series may have further members that aren't given here. A pair of members is compared in the methods that have both. The methods disagree on it if two put it in opposite orders, each by more than any stated margin, and it's otherwise too close to tell if one is within that margin. Signs are counted likewise. A percentage is null where the mean size is within the margin. Agreement between methods doesn't show that they're right.", "quantities": [{"quantity": "the reaction's enthalpy at 298 K, in kJ/mol", "methods_and_checks": ["Single points in def2-TZVPD in PySCF, on ωB97X-D3(BJ) structures (or in a few cases ωB97X-V's) that the learned potential OrbMol-v2 proposed, with harmonic thermal terms. Each is one reaction of free molecules in the gas, which was listed by rule, and the pair may react faster in another way. Against measurements on small molecules, ωB97M-V missed three of our five marks. Its reaction enthalpies are off by 7 kJ/mol on average (8%) in 27 cases with no transition metal, which passed, and by 20 (24%) in 14 with one, which missed. Its 16 rates of abstraction are off threefold on average, which passed. Its 12 other rates are off twentyfold, and their changes between like cases by 106%, which missed. The worst are its only two of transition metals: Ti(NMe2)4 with NH3 is ten million times too slow, for no known reason, and Fe(CO)4 with H2, which changes spin, 20,000 times too fast. Its 20 activation energies are off by 7 kJ/mol (42%), which missed. In that order CCSD(T), which lacks that Ti case, is off by 6%, 16%, elevenfold, eightfold and 21%. Four more cases have no calculated rate. Nearly all the rates are of silanes and germanes, and none is of Mo, W, Ru, Rh or Ir, nor of an exchange between centres, a silylation, an addition to an oxo or a transfer of O."], "members": [{"member": "WH2Cl4 + AlH3 → WH3Cl3 + AlH2Cl", "ωB97M-V": -131.3, "PW6B95-D3(BJ)": -116.5, "PBE0-D3(BJ)": -122.5, "r²SCAN-D4": -113.0}, {"member": "WH2Cl4 + BH3 → WH3Cl3 + BH2Cl", "ωB97M-V": -67.1, "PW6B95-D3(BJ)": -54.8, "PBE0-D3(BJ)": -62.3, "r²SCAN-D4": -49.0}, {"member": "WH2Cl4 + H2 → WH3Cl3 + HCl", "note": "Its own record has doubts.", "ωB97M-V": 19.5, "PW6B95-D3(BJ)": 36.8, "PBE0-D3(BJ)": 27.0, "r²SCAN-D4": 46.0}, {"member": "WH2Cl4 + SiH4 → WH3Cl3 + SiH3Cl", "note": "Its own record has doubts.", "ωB97M-V": -55.0, "PW6B95-D3(BJ)": -39.2, "PBE0-D3(BJ)": -46.2, "r²SCAN-D4": -32.9}], "agreement": {"margin": 4.0, "all methods": {"on_each_member's_sign": {"agree": 4, "disagree": 0}, "on_each_pair's_order": {"agree": 6, "disagree": 0}}, "PW6B95-D3(BJ) against ωB97M-V": {"on_each_member's_sign": {"agree": 4, "disagree": 0}, "on_each_pair's_order": {"agree": 6, "disagree": 0}, "mean_difference": 15.1, "mean_absolute_difference_as_percent_of_the_mean_size": 22.1, "mean_absolute_difference_in_changes_between_members_as_percent_of_their_mean_size": 3.4}, "PBE0-D3(BJ) against ωB97M-V": {"on_each_member's_sign": {"agree": 4, "disagree": 0}, "on_each_pair's_order": {"agree": 6, "disagree": 0}, "mean_difference": 7.48, "mean_absolute_difference_as_percent_of_the_mean_size": 11.0, "mean_absolute_difference_in_changes_between_members_as_percent_of_their_mean_size": 2.9}, "r²SCAN-D4 against ωB97M-V": {"on_each_member's_sign": {"agree": 4, "disagree": 0}, "on_each_pair's_order": {"agree": 6, "disagree": 0}, "mean_difference": 21.2, "mean_absolute_difference_as_percent_of_the_mean_size": 31.1, "mean_absolute_difference_in_changes_between_members_as_percent_of_their_mean_size": 6.2}}}]}